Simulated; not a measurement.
{"series": "Fe clusters on monolayer 1T-PtSe₂", "what_changes": "the number of atoms", "about": "These values are gathered from the members' own records, and the series may have further members that aren't given here. A pair of members is compared in the methods that have both. The methods disagree on it if two put it in opposite orders, each by more than any stated margin, and it's otherwise too close to tell if one is within that margin. Signs are counted likewise. A percentage is null where the mean size is within the margin. Agreement between methods doesn't show that they're right.", "quantities": [{"quantity": "heaped less flat, for the whole cluster (positive if flat is lower), in eV", "methods_and_checks": ["Slab DFT in our DFT code, on the lowest flat and heaped clusters that a search with learned potentials and DFT found. Each semilocal method relaxed those, and any hybrid's or VASP's values are single points. A positive binding is a gain. One that breaks or much stretches a bond of the slab counts as reacted, and is used only where no other was found, or where most clusters react. A cluster is heaped if an atom sits on top of others, or stands over 1.2 Å above one and clearly further from the slab, so an upright one counts. Any other is called flat, and can be tilted, puckered or even three-dimensional. Either may be a saddle. This method missed our own marks against measurements. In r²SCAN+rVV10, dimers' binding on metals had a median error of 47% (0.09 eV; always guessing the measured median gives 34%), too strong in 6 of 14, with the right sign in 10 of 11 changes over 0.1 eV. Lone atoms' binding, nearly all on metals, had a median error of 26% (0.53 eV; always guessing the measured median gives 15%), too strong in 21 of 26, with the right sign in 48 of 62 changes over 0.1 eV. Whether the flat cluster of six is the lower gave the observed wetting in 50 of 59 pairs, and wrongly said 'wets' in 9 and 'does not wet' in 0, while guessing that metals alone are wetted gets 50. No nitride, silica or passivated face was among these. The search can miss a form's lowest cluster, and the slab, its mesh or a sheet's cell can be too small. A search of twice the effort from another seed, on 25 random pairs whose surface mostly stays intact, ended over 0.1 eV lower for 8 of 129 structures and as much higher for 1 (by at most 1.2 eV, or 11% of that one's binding against free atoms). It found 6 forms that the first hadn't, and missed 3. With a denser mesh (and a metal one layer thicker) or a wider sheet, the binding per atom of 12 clusters of four against free atoms moved by at most 0.09 eV (2%). Heaped less flat moved by at most 0.11 eV (10% of its mean size), but for one case whose new search missed the lowest heap, by 2.0 eV."], "members": [{"member": "3 atoms", "note": "A reacted structure lies 4.0 eV lower in r²SCAN+rVV10. Its own record lists doubts.", "r²SCAN+rVV10": 0.43, "PBEsol": 0.49, "rev-vdW-DF2": 0.36}, {"member": "4 atoms", "note": "Its flat form's atoms differ in height by 1.3 Å, so that form isn't a level layer. A reacted structure lies 5.3 eV lower in r²SCAN+rVV10. Its own record lists doubts.", "r²SCAN+rVV10": -0.27, "PBEsol": -0.25, "HSE06+D3(BJ)": 0.18}, {"member": "5 atoms", "note": "Its flat form's atoms differ in height by 1.5 Å, so that form isn't a level layer. A reacted structure lies 6.6 eV lower in r²SCAN+rVV10. Its own record lists doubts.", "r²SCAN+rVV10": -0.27, "PBEsol": -0.33, "rev-vdW-DF2": -0.28}, {"member": "6 atoms", "note": "Its flat form's atoms differ in height by 1.3 Å, so that form isn't a level layer. A reacted structure lies 6.8 eV lower in r²SCAN+rVV10. Its own record lists doubts.", "r²SCAN+rVV10": -0.19, "PBEsol": -0.33, "rev-vdW-DF2": -0.45, "HSE06+D3(BJ)": 0.62}], "agreement": {"margin": 0.05, "all methods": {"on_each_member's_sign": {"agree": 2, "disagree": 2}, "on_each_pair's_order": {"agree": 3, "disagree": 2, "too_close_to_tell": 1}}, "PBEsol against r²SCAN+rVV10": {"on_each_member's_sign": {"agree": 4, "disagree": 0}, "on_each_pair's_order": {"agree": 3, "disagree": 1, "too_close_to_tell": 2}, "mean_difference": -0.03, "mean_absolute_difference_as_percent_of_the_mean_size": 24.1, "mean_absolute_difference_in_changes_between_members_as_percent_of_their_mean_size": 31.2}, "rev-vdW-DF2 against r²SCAN+rVV10": {"on_each_member's_sign": {"agree": 3, "disagree": 0}, "on_each_pair's_order": {"agree": 2, "disagree": 1}, "mean_difference": -0.113, "mean_absolute_difference_as_percent_of_the_mean_size": 38.2, "mean_absolute_difference_in_changes_between_members_as_percent_of_their_mean_size": 35.7}, "HSE06+D3(BJ) against r²SCAN+rVV10": {"on_each_member's_sign": {"agree": 0, "disagree": 2}, "on_each_pair's_order": {"agree": 1, "disagree": 0}, "mean_difference": 0.63, "mean_absolute_difference_as_percent_of_the_mean_size": 273.9, "mean_absolute_difference_in_changes_between_members_as_percent_of_their_mean_size": 450.0}}}, {"quantity": "energy per atom over the bulk metal, in eV", "methods_and_checks": ["Slab DFT in our DFT code, on the lowest flat and heaped clusters that a search with learned potentials and DFT found. Each semilocal method relaxed those, and any hybrid's or VASP's values are single points. A positive binding is a gain. One that breaks or much stretches a bond of the slab counts as reacted, and is used only where no other was found, or where most clusters react. A cluster is heaped if an atom sits on top of others, or stands over 1.2 Å above one and clearly further from the slab, so an upright one counts. Any other is called flat, and can be tilted, puckered or even three-dimensional. Either may be a saddle. This method missed our own marks against measurements. In r²SCAN+rVV10, dimers' binding on metals had a median error of 47% (0.09 eV; always guessing the measured median gives 34%), too strong in 6 of 14, with the right sign in 10 of 11 changes over 0.1 eV. Lone atoms' binding, nearly all on metals, had a median error of 26% (0.53 eV; always guessing the measured median gives 15%), too strong in 21 of 26, with the right sign in 48 of 62 changes over 0.1 eV. Whether the flat cluster of six is the lower gave the observed wetting in 50 of 59 pairs, and wrongly said 'wets' in 9 and 'does not wet' in 0, while guessing that metals alone are wetted gets 50. No nitride, silica or passivated face was among these. The search can miss a form's lowest cluster, and the slab, its mesh or a sheet's cell can be too small. A search of twice the effort from another seed, on 25 random pairs whose surface mostly stays intact, ended over 0.1 eV lower for 8 of 129 structures and as much higher for 1 (by at most 1.2 eV, or 11% of that one's binding against free atoms). It found 6 forms that the first hadn't, and missed 3. With a denser mesh (and a metal one layer thicker) or a wider sheet, the binding per atom of 12 clusters of four against free atoms moved by at most 0.09 eV (2%). Heaped less flat moved by at most 0.11 eV (10% of its mean size), but for one case whose new search missed the lowest heap, by 2.0 eV."], "members": [{"member": "3 atoms", "note": "A reacted structure lies 4.0 eV lower in r²SCAN+rVV10. Its own record lists doubts.", "r²SCAN+rVV10": 2.21, "PBEsol": 2.27, "rev-vdW-DF2": 2.16}, {"member": "4 atoms", "note": "Its flat form's atoms differ in height by 1.3 Å, so that form isn't a level layer. A reacted structure lies 5.3 eV lower in r²SCAN+rVV10. Its own record lists doubts.", "r²SCAN+rVV10": 2.01, "PBEsol": 2.06}, {"member": "5 atoms", "note": "Its flat form's atoms differ in height by 1.5 Å, so that form isn't a level layer. A reacted structure lies 6.6 eV lower in r²SCAN+rVV10. Its own record lists doubts.", "r²SCAN+rVV10": 1.92, "PBEsol": 1.98, "rev-vdW-DF2": 1.87}, {"member": "6 atoms", "note": "Its flat form's atoms differ in height by 1.3 Å, so that form isn't a level layer. A reacted structure lies 6.8 eV lower in r²SCAN+rVV10. Its own record lists doubts.", "r²SCAN+rVV10": 1.82, "PBEsol": 1.89, "rev-vdW-DF2": 1.77}], "agreement": {"margin": 0.04, "all methods": {"on_each_member's_sign": {"agree": 4, "disagree": 0}, "on_each_pair's_order": {"agree": 6, "disagree": 0}}, "PBEsol against r²SCAN+rVV10": {"on_each_member's_sign": {"agree": 4, "disagree": 0}, "on_each_pair's_order": {"agree": 6, "disagree": 0}, "mean_difference": 0.06, "mean_absolute_difference_as_percent_of_the_mean_size": 3.0, "mean_absolute_difference_in_changes_between_members_as_percent_of_their_mean_size": 4.8}, "rev-vdW-DF2 against r²SCAN+rVV10": {"on_each_member's_sign": {"agree": 3, "disagree": 0}, "on_each_pair's_order": {"agree": 3, "disagree": 0}, "mean_difference": -0.05, "mean_absolute_difference_as_percent_of_the_mean_size": 2.5, "mean_absolute_difference_in_changes_between_members_as_percent_of_their_mean_size": 0.0}}}, {"quantity": "binding of the last atom, against a lone adatom, in eV", "methods_and_checks": ["Slab DFT in our DFT code, on the lowest flat and heaped clusters that a search with learned potentials and DFT found. Each semilocal method relaxed those, and any hybrid's or VASP's values are single points. A positive binding is a gain. One that breaks or much stretches a bond of the slab counts as reacted, and is used only where no other was found, or where most clusters react. A cluster is heaped if an atom sits on top of others, or stands over 1.2 Å above one and clearly further from the slab, so an upright one counts. Any other is called flat, and can be tilted, puckered or even three-dimensional. Either may be a saddle. This method missed our own marks against measurements. In r²SCAN+rVV10, dimers' binding on metals had a median error of 47% (0.09 eV; always guessing the measured median gives 34%), too strong in 6 of 14, with the right sign in 10 of 11 changes over 0.1 eV. Lone atoms' binding, nearly all on metals, had a median error of 26% (0.53 eV; always guessing the measured median gives 15%), too strong in 21 of 26, with the right sign in 48 of 62 changes over 0.1 eV. Whether the flat cluster of six is the lower gave the observed wetting in 50 of 59 pairs, and wrongly said 'wets' in 9 and 'does not wet' in 0, while guessing that metals alone are wetted gets 50. No nitride, silica or passivated face was among these. The search can miss a form's lowest cluster, and the slab, its mesh or a sheet's cell can be too small. A search of twice the effort from another seed, on 25 random pairs whose surface mostly stays intact, ended over 0.1 eV lower for 8 of 129 structures and as much higher for 1 (by at most 1.2 eV, or 11% of that one's binding against free atoms). It found 6 forms that the first hadn't, and missed 3. With a denser mesh (and a metal one layer thicker) or a wider sheet, the binding per atom of 12 clusters of four against free atoms moved by at most 0.09 eV (2%). Heaped less flat moved by at most 0.11 eV (10% of its mean size), but for one case whose new search missed the lowest heap, by 2.0 eV."], "members": [{"member": "4 atoms", "note": "Its flat form's atoms differ in height by 1.3 Å, so that form isn't a level layer. A reacted structure lies 5.3 eV lower in r²SCAN+rVV10. Its own record lists doubts.", "r²SCAN+rVV10": 1.27, "PBEsol": 1.37}, {"member": "5 atoms", "note": "Its flat form's atoms differ in height by 1.5 Å, so that form isn't a level layer. A reacted structure lies 6.6 eV lower in r²SCAN+rVV10. Its own record lists doubts.", "r²SCAN+rVV10": 1.17, "PBEsol": 1.16}, {"member": "6 atoms", "note": "Its flat form's atoms differ in height by 1.3 Å, so that form isn't a level layer. A reacted structure lies 6.8 eV lower in r²SCAN+rVV10. Its own record lists doubts.", "r²SCAN+rVV10": 1.36, "PBEsol": 1.43, "rev-vdW-DF2": 1.46}], "agreement": {"margin": 0.05, "all methods": {"on_each_member's_sign": {"agree": 3, "disagree": 0}, "on_each_pair's_order": {"agree": 3, "disagree": 0}}, "PBEsol against r²SCAN+rVV10": {"on_each_member's_sign": {"agree": 3, "disagree": 0}, "on_each_pair's_order": {"agree": 3, "disagree": 0}, "mean_difference": 0.0533, "mean_absolute_difference_as_percent_of_the_mean_size": 4.7, "mean_absolute_difference_in_changes_between_members_as_percent_of_their_mean_size": 57.9}}}]}